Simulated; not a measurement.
{"series": "Adsorption of H2S and the thiols, RSH, on hydroxylated monoclinic HfO₂(-111), with 2.3 terminal OH and 2.3 bridging OH per nm², beyond DFT", "what_changes": "the group R", "about": "These values are gathered from the members' own records, and the series may have further members that aren't given here. A pair of members is compared in the methods that have both. The methods disagree on it if two put it in opposite orders, each by more than any stated margin, and it's otherwise too close to tell if one is within that margin. Signs are counted likewise. A percentage is null where the mean size is within the margin. Agreement between methods doesn't show that they're right.", "quantities": [{"quantity": "adsorption energy, in eV", "methods_and_checks": ["Plane-wave PAW DFT, with one adsorbate in a periodic slab's cell. A learned potential proposed the poses, r²SCAN+rVV10 relaxed the best, and the other functionals took its lowest structure, which they relaxed again on metals and left as it was elsewhere, so another form may be lower in them. Each value is for the lowest structure found in which the adsorbate stays whole, counted from the clean slab and the free adsorbate, and is negative for binding. A member that reacted in every start, or in effect in its lowest structure, is missing. Reactions weren't searched for and no barrier was calculated, so a member with no remark on a lower product may be only metastable too. Members can also differ in their cell, as each one's coverage shows, and unlike surfaces in their slab's thickness and in how fully they're ended. The methods beyond DFT are single points on r²SCAN+rVV10's structures. The RPA takes the whole slab and PBEsol's orbitals, and rSE adds renormalised single excitations. A CCSD(T)-corrected value is RPA+rSE's on the slab, or failing that r²SCAN+rVV10's, plus CCSD(T)'s difference from it on a capped cluster."], "members": [{"member": "H2S", "note": "0.8 per nm²; S bonded to the surface's Hf at 2.82 Å, hydrogen-bonded; in r²SCAN+rVV10 its class is unchecked against measurements; in RPA+rSE its class is unchecked against measurements", "RPA+rSE": -0.92, "RPA": -0.77, "r²SCAN+rVV10": -0.95, "rev-vdW-DF2": -0.83, "RPBE-D3": -0.8, "HSE06-D3": -0.99, "ωB97M-V": -0.89}, {"member": "EtSH", "note": "0.8 per nm²; S bonded to the surface's Hf at 2.81 Å, hydrogen-bonded; in r²SCAN+rVV10 its class is unchecked against measurements; in RPA+rSE its class is unchecked against measurements", "RPA+rSE": -1.12, "RPA": -0.92, "r²SCAN+rVV10": -1.12, "rev-vdW-DF2": -0.97, "RPBE-D3": -0.96, "HSE06-D3": -1.19, "ωB97M-V": -1.1}], "agreement": {"margin": 0.05, "all methods": {"on_each_member's_sign": {"agree": 2, "disagree": 0}, "on_each_pair's_order": {"agree": 1, "disagree": 0}}, "RPA against RPA+rSE": {"on_each_member's_sign": {"agree": 2, "disagree": 0}, "on_each_pair's_order": {"agree": 1, "disagree": 0}, "mean_difference": 0.175, "mean_absolute_difference_as_percent_of_the_mean_size": 17.2, "mean_absolute_difference_in_changes_between_members_as_percent_of_their_mean_size": 25.0}, "r²SCAN+rVV10 against RPA+rSE": {"on_each_member's_sign": {"agree": 2, "disagree": 0}, "on_each_pair's_order": {"agree": 1, "disagree": 0}, "mean_difference": -0.015, "mean_absolute_difference_as_percent_of_the_mean_size": 1.5, "mean_absolute_difference_in_changes_between_members_as_percent_of_their_mean_size": 15.0}, "rev-vdW-DF2 against RPA+rSE": {"on_each_member's_sign": {"agree": 2, "disagree": 0}, "on_each_pair's_order": {"agree": 1, "disagree": 0}, "mean_difference": 0.12, "mean_absolute_difference_as_percent_of_the_mean_size": 11.8, "mean_absolute_difference_in_changes_between_members_as_percent_of_their_mean_size": 30.0}, "RPBE-D3 against RPA+rSE": {"on_each_member's_sign": {"agree": 2, "disagree": 0}, "on_each_pair's_order": {"agree": 1, "disagree": 0}, "mean_difference": 0.14, "mean_absolute_difference_as_percent_of_the_mean_size": 13.7, "mean_absolute_difference_in_changes_between_members_as_percent_of_their_mean_size": 20.0}, "HSE06-D3 against RPA+rSE": {"on_each_member's_sign": {"agree": 2, "disagree": 0}, "on_each_pair's_order": {"agree": 1, "disagree": 0}, "mean_difference": -0.07, "mean_absolute_difference_as_percent_of_the_mean_size": 6.9, "mean_absolute_difference_in_changes_between_members_as_percent_of_their_mean_size": 0.0}, "ωB97M-V against RPA+rSE": {"on_each_member's_sign": {"agree": 2, "disagree": 0}, "on_each_pair's_order": {"agree": 1, "disagree": 0}, "mean_difference": 0.025, "mean_absolute_difference_as_percent_of_the_mean_size": 2.5, "mean_absolute_difference_in_changes_between_members_as_percent_of_their_mean_size": 5.0}}}]}